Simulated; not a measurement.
{"formula": "Ti4IrBi2", "space_group": "I4/mcm", "property": "a calculation that gave no result", "of": {"calculation": "magnetocrystalline anisotropy", "settings": {"functional": "r2SCAN", "self-consistent": false}}, "method": {"name": "magnetocrystalline anisotropy, for the crystal as relaxed in r²SCAN", "program": "dft"}, "notes": ["The remaining notes are on the crystal's structure and ground state.", "r²SCAN can give a metal moments that are too large, or that the real one lacks, and can choose the wrong order."], "caution": "The crystal's structure or ground state is in some doubt; see the notes after the results.", "structure": {"cell": {"a": 10.585, "c": 5.13}, "sites": [["Ti", "16k", 0.0839, 0.2009, 0], ["Ir", "4a", 0, 0, 0.25], ["Bi", "8h", 0.1415, 0.6415, 0]], "relaxed_in": "r²SCAN", "starting_structure": "a guess, made by putting other elements into another crystal's structure, and relaxing or resizing it with learned potentials"}, "ground_state": {"method": "r²SCAN", "program": "dft", "energy_above_hull_meV_per_atom": 0, "magnetic_order": "antiferromagnetic"}, "notes_on_the_results": {"notes": ["The anisotropy is not settled, since the spins' response to spin–orbit coupling could not be solved.", "The remaining notes are on the crystal's structure and ground state.", "In its magnetic order, a distortion shifts atoms by up to 0.02 Å, which is averaged out in the structure that is given."]}, "run_times": {"this_calculation": ["r²SCAN single point with force-theorem magnetic anisotropy, stopped by an error (14 atoms, 144 k-points, spin-polarised): 2.0 min on 16 vCPUs (AMD EPYC)."]}}